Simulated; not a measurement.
{"formula": "La2O2(CN2)", "space_group": "P6_3/mmc", "property": "dielectric response", "method": {"name": "r²SCAN perturbation theory, at 0 K", "program": "dft", "known_error": "In our tests against measurements, in r²SCAN, electronic permittivities of main-group and closed-shell compounds were typically 4% too high (65 crystals), and static ones under 20 were 4% off (85, mostly measured at room temperature)."}, "notes": ["The indices and the reflectance, at normal incidence, hold well below the gap and above the vibrations, and the polarisability is by Clausius and Mossotti's relation. A single permittivity is a mean over directions, and the single index and the reflectance follow from the mean electronic permittivity. The principal indices are listed lowest first, and the birefringence is their spread.", "Tensors have x along a and y in the plane of a and b, and a Born tensor is that of the atom at its site's listed position, with a row for each direction of the field.", "The listed frequencies are harmonic, at Γ and transverse, with each degenerate set given once. Stability away from Γ wasn't calculated.", "The remaining notes are on the crystal's structure and ground state.", "The gap in r²SCAN is typically 20 to 30% too narrow, by our tests."], "caution": "Some of these results are doubtful; see the notes after them.", "values": {"static_permittivity": 13.1, "electronic_permittivity": 3.95, "ionic_permittivity": 9.19, "refractive_index": 1.99, "principal_refractive_indices": [1.888, 1.888, 2.175], "birefringence": 0.287, "reflectance_below_the_gap": 0.109, "electronic_polarisability_Å3_per_formula_unit": 13.8, "static_permittivity_tensor": [[12.8, 0, 0], [0, 12.8, 0], [0, 0, 13.9]], "electronic_permittivity_tensor": [[3.57, 0, 0], [0, 3.57, 0], [0, 0, 4.73]], "born_charges_e": [{"site": "La", "mean": 4.12, "tensor": [[4.09, 0, 0], [0, 4.09, 0], [0, 0, 4.18]]}, {"site": "C", "mean": 1.65, "tensor": [[-0.26, 0, 0], [0, -0.26, 0], [0, 0, 5.47]]}, {"site": "O", "mean": -2.76, "tensor": [[-2.75, 0, 0], [0, -2.75, 0], [0, 0, -2.8]]}, {"site": "N", "mean": -2.18, "tensor": [[-1.22, 0, 0], [0, -1.22, 0], [0, 0, -4.12]]}], "infrared_active_frequencies_cm-1": [187, 213, 319, 420, 650, 2093], "permittivity_that_each_adds": [3.57, 2.11, 2.53, 0.81, 0.03, 0.14], "other_optical_frequencies_cm-1": [11, 87, 89, 96, 146, 185, 197, 201, 202, 291, 320, 374, 374, 393, 393, 532, 650, 1309, 1309, 2189], "highest_polar_longitudinal_frequency_cm-1": 2189}, "structure": {"cell": {"a": 3.997, "c": 16.827}, "sites": [["La", "4f", "1/3", "2/3", 0.0913], ["C", "2b", 0, 0, 0.25], ["O", "4f", "1/3", "2/3", 0.5517], ["N", "4e", 0, 0, 0.177]], "relaxed_in": "r²SCAN", "starting_structure": "a guess, made by putting other elements into another crystal's structure, and relaxing or resizing it with learned potentials"}, "ground_state": {"method": "r²SCAN", "program": "dft", "energy_above_hull_meV_per_atom": 0, "magnetic_order": "none"}, "notes_on_the_results": {"notes": ["Of the 9.19 that the ions add to the mean permittivity, 3.57 comes from the vibration at 187 cm⁻¹ (kinetic energy 57% N, 27% C and 15% La), 2.53 from that at 319 cm⁻¹ (90% O) and 2.11 from that at 213 cm⁻¹ (58% N, 22% C and 16% La). The polar vibrations' mean frequency, weighted by what each adds and taken over inverse squares, is 227 cm⁻¹.", "The lowest optical vibration's kinetic energy is 81% La, and the highest one's 69% C and 31% N.", "The lowest frequency is too near zero to tell whether the crystal would distort, since for such a vibration a real one under 20 cm⁻¹ can't be told from an imaginary one.", "The structure's symmetry forbids piezoelectricity."]}, "run_times": {"this_property": ["r²SCAN DFPT Γ-point phonons, permittivity and Born charges with their ground state (14 atoms, 72 k-points, further k-points of its own for the field's response): 27 s on 16 vCPUs (Intel Xeon)."]}}